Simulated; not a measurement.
{"material": "amorphous Si₆₄Y₃₆ oxynitride with 6% N", "family": "silicate, aluminate and oxynitride glasses", "design": {"Al": 0, "Mg": 0, "Sr": 0, "La": 0, "Y": 36, "Sc": 0, "Ta": 0, "Ti": 0, "nitrogen": 6}, "nominal_atomic_percent": {"Si": 23.13, "Y": 13.01, "O": 60.03, "N": 3.83}, "method": "One small cell of this glass, which a learned potential quenched from the melt. r²SCAN in the DFT code relaxed the atoms without spin, in a cell whose volume the potential had set, and HSE06 was run on the result. A gap lies between a cell's highest filled and lowest empty levels at Γ, so tail and defect states count. The formation energy is from the elements' crystals and O₂ and N₂ molecules, with no correction. The quench is many orders of magnitude faster than any real melt's, and the glass has no hydrogen or pores, so a deposited film may be denser or lighter. This composition may crystallise, unmix or lose nitrogen when it is really melted.", "check_against_measurements": "None of these values has been checked against measurements.", "atoms_in_the_cell": {"N": 4, "O": 47, "Si": 19, "Y": 10}, "shows_crystalline_order": false, "formation_energy_ev_per_atom": -3.048, "r2scan_gap_ev": 4.353, "hse06_gap_ev": 5.261, "relaxation": {"converged": true, "steps": 7, "energy_change_ev": -0.119, "largest_force_left_ev_per_angstrom": 0.054}, "structure_from_the_learned_potential": {"cubic_cell_side_angstrom": 10.319, "positions_angstrom": {"N": [[6.772, 8.196, 9.323], [3.943, 5.354, 7.302], [9.859, 6.471, 6.46], [5.147, 6.78, 0.808]], "O": [[0.748, 6.968, 0.417], [6.047, 5.465, 8.868], [1.016, 8.836, 5.853], [10.104, 8.76, 8.126], [2.179, 1.257, 3.993], [3.391, 2.856, 7.781], [7.616, 0.268, 3.253], [10.101, 1.575, 6.203], [9.376, 2.96, 2.157], [2.731, 5.471, 10.046], [10.14, 0.406, 3.258], [7.874, 4.367, 4.155], [7.444, 2.278, 5.9], [5.668, 3.616, 1.37], [5.716, 9.933, 7.724], [3.268, 3.351, 5.28], [3.538, 7.432, 5.808], [1.505, 1.149, 1.428], [1.189, 0.95, 9.363], [1.797, 7.178, 7.795], [4.27, 7.833, 8.334], [6.656, 6.508, 3.134], [6.202, 4.498, 6.215], [5.752, 2.885, 4.037], [1.222, 3.73, 3.579], [5.205, 10.226, 4.546], [2.009, 9.233, 2.769], [0.85, 4.251, 0.926], [5.923, 8.997, 2.138], [6.216, 7.112, 6.851], [5.904, 2.533, 8.597], [3.13, 9.607, 0.172], [7.875, 6.272, 0.355], [1.419, 4.44, 6.714], [3.117, 0.239, 6.478], [8.958, 8.291, 3.439], [9.168, 9.707, 1.143], [0.173, 5.173, 8.871], [3.752, 1.701, 10.251], [7.283, 0.959, 10.296], [3.536, 3.025, 2.689], [4.013, 7.523, 3.022], [5.342, 1.096, 2.185], [8.092, 3.348, 10.192], [9.147, 3.958, 6.939], [8.511, 1.762, 8.255], [9.703, 5.487, 2.748]], "Si": [[6.415, 6.684, 10.038], [0.464, 7.788, 6.967], [5.5, 7.332, 2.379], [5.099, 2.691, 2.542], [5.658, 5.601, 7.25], [7.312, 2.265, 9.3], [2.44, 0.778, 0.081], [0.158, 4.12, 2.417], [8.941, 9.725, 2.787], [8.861, 2.37, 6.77], [6.04, 10.279, 3.188], [6.857, 3.558, 5.044], [1.364, 0.366, 2.863], [1.113, 5.468, 10.169], [2.52, 2.866, 3.926], [10.315, 5.044, 7.236], [2.961, 4.019, 6.767], [5.813, 8.337, 7.931], [3.311, 6.979, 7.3]], "Y": [[5.461, 10.168, 10.317], [9.141, 8.035, 10.005], [8.627, 6.469, 4.413], [4.299, 3.831, 9.693], [3.165, 9.119, 4.721], [1.117, 0.308, 7.209], [7.684, 4.568, 1.778], [4.883, 1.333, 6.705], [9.587, 1.592, 0.457], [2.879, 7.602, 1.079]]}}, "structure_relaxed_by_dft": {"cubic_cell_side_angstrom": 10.319, "positions_angstrom": {"N": [[6.766, 8.212, 9.312], [3.948, 5.341, 7.295], [9.855, 6.474, 6.46], [5.141, 6.81, 0.809]], "O": [[0.756, 6.94, 0.399], [6.053, 5.484, 8.859], [1.032, 8.825, 5.882], [10.12, 8.741, 8.157], [2.19, 1.24, 3.98], [3.387, 2.84, 7.776], [7.612, 0.317, 3.255], [10.134, 1.602, 6.175], [9.362, 2.975, 2.146], [2.736, 5.409, 10.041], [10.141, 0.45, 3.274], [7.872, 4.368, 4.125], [7.472, 2.285, 5.874], [5.686, 3.606, 1.399], [5.691, 9.936, 7.72], [3.239, 3.314, 5.291], [3.523, 7.4, 5.804], [1.522, 1.152, 1.439], [1.185, 0.957, 9.371], [1.785, 7.14, 7.807], [4.261, 7.827, 8.33], [6.682, 6.522, 3.112], [6.236, 4.52, 6.199], [5.735, 2.883, 4.078], [1.199, 3.729, 3.588], [5.224, 10.208, 4.579], [1.974, 9.212, 2.77], [0.835, 4.248, 0.934], [5.948, 9.009, 2.156], [6.196, 7.125, 6.828], [5.92, 2.547, 8.552], [3.126, 9.604, 0.179], [7.858, 6.291, 0.349], [1.417, 4.436, 6.73], [3.114, 0.231, 6.468], [8.951, 8.357, 3.512], [9.167, 9.723, 1.17], [0.164, 5.126, 8.883], [3.746, 1.705, 10.254], [7.27, 0.958, 10.261], [3.53, 3.06, 2.705], [4.032, 7.552, 3.03], [5.315, 1.1, 2.222], [8.102, 3.336, 10.174], [9.146, 3.96, 6.93], [8.519, 1.746, 8.223], [9.702, 5.504, 2.732]], "Si": [[6.403, 6.704, 10.025], [0.468, 7.777, 6.985], [5.507, 7.338, 2.383], [5.092, 2.697, 2.571], [5.662, 5.607, 7.237], [7.322, 2.254, 9.265], [2.437, 0.772, 0.082], [0.149, 4.129, 2.419], [8.938, 9.768, 2.821], [8.887, 2.371, 6.747], [6.04, 10.29, 3.209], [6.881, 3.565, 5.035], [1.362, 0.357, 2.861], [1.124, 5.444, 10.157], [2.495, 2.853, 3.927], [10.309, 5.052, 7.244], [2.959, 4.013, 6.766], [5.799, 8.34, 7.928], [3.299, 6.97, 7.299]], "Y": [[5.471, 10.125, 0.023], [9.169, 8.037, 10.031], [8.631, 6.49, 4.407], [4.306, 3.806, 9.65], [3.146, 9.084, 4.725], [1.103, 0.296, 7.215], [7.689, 4.589, 1.758], [4.872, 1.3, 6.645], [9.6, 1.614, 0.456], [2.881, 7.589, 1.093]]}}, "run_times": ["a learned potential's quench at 7 K/ps in LAMMPS, 4 melts to a run, 4 runs (399 to 401 atoms): 3,292 to 4,205 s each on 4 vCPUs (AMD EPYC).", "a learned potential's quench of 6 small cells in LAMMPS (83 atoms): 207 s on 4 vCPUs (AMD EPYC).", "r²SCAN relaxation, 6 runs (80 to 83 atoms): 30 to 98 s each on 16 vCPUs (Intel Xeon).", "r²SCAN single point, 6 runs (80 to 83 atoms): 6 to 21 s each on 16 vCPUs (AMD EPYC, Intel Xeon).", "HSE06 single point, 6 runs (80 to 83 atoms): 16 to 33 s each on 16 vCPUs (Intel Xeon)."]}